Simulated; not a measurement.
{"material": "P6₃/mmc CuAlO₂(11-20) on P4₂/mnm SnO₂(101)", "family": "junctions of semiconductors and insulators", "design": {"substrate": "SnO2", "film": "CuAlO2 P6_3/mmc", "fit": 1}, "method": "One abrupt interface between two stoichiometric slabs in vacuum, at 0 K, with the film strained to the substrate. Indices are on the axes of each space group's standard setting. Each crystal was relaxed beforehand in r²SCAN+rVV10 in VASP. The learned potential PET-MAD ranked its faces and endings, and with D3 chose the arrangement, and but for magnetic metals and some other magnets set the film's thinning and inner displacements and each slab's far face, which DFT holds as they are. r²SCAN+rVV10 in our DFT code (PAW, 480 eV, dipole correction) relaxed up to 6 Å on each side of the interface, and the same atoms of each slab alone, for up to three pairs of endings. The values are those of the pair with the highest work of separation less the cost of its two cuts, which is the potential's less what the bare slabs gain in DFT. Band edges are those of the unstrained bulk crystals in HSE06, plus any spin–orbit shift from r²SCAN in VASP, lined up by the atoms' potentials in each slab's middle, and followed to the interface along any field there.", "check_against_measurements": {"summary": "The valence offsets were compared with published measurements on 103 pairs, whatever face was measured, and the conduction offsets on 40, many of them derived from measured gaps. They were 0.91 and 0.93 eV off (root mean square). Half of the valence offsets were within 0.38 eV, but 19 missed by over 1 eV, and the worst by 3.9 eV. Sorted afterwards, those with a face that is said to be made neutral by a partly filled plane, or with a warning of a field, did no better than predicting no change, and those with a gap of over 6 eV were about 1.2 eV off. The work and the dipole are unchecked. About a fifth of the library was added after this comparison: most of its magnets, ordered alloys and semimetals, every crystal of over 24 atoms, and those with Pr, Nd or a noble gas.", "properties": {"valence offset": {"bar": "missed, with a mean error in a change of 0.92 eV, against a bar of 0.35 and 1.76 for predicting no change", "least_change_taken_as_resolved": "0.95 eV"}, "conduction offset": {"bar": "missed, with a mean error in a change of 0.70 eV, against a bar of 0.35 and 1.42 for predicting no change", "least_change_taken_as_resolved": "0.95 eV"}}}, "warnings": ["Nothing tests how far the two crystals would react in time, or whether this interface could be grown. Other faces, endings or oxygen contents can give very different values."], "caution": "Some of these results are doubtful; see the notes after them.", "substrate": {"formula": "SnO2", "space_group": "P4_2/mnm", "lattice_lengths_A": [4.752, 4.752, 3.205], "face": "(101)", "cells_in_the_ending": 1, "outer_planes_before_relaxing": "O₂, Sn₂ at 0.8 Å, O₂ at 1.6 Å, O₂ at 2.7 Å", "on_the_relaxed_bare_face": "each element's outermost atom lies at a depth of 0.0 Å for O and 0.9 Å for Sn", "hse06_gap_eV": 2.85, "r2scan_rvv10_gap_without_spin_orbit_coupling_eV": 1.75, "spin_orbit_coupling_included": true, "bare_ionisation_energy_eV": 8.71, "bare_electron_affinity_eV": 5.85}, "film": {"formula": "CuAlO2", "space_group": "P6_3/mmc", "lattice_lengths_A": [2.834, 2.834, 11.297], "face": "(11-20)", "cells_in_the_ending": 1, "outer_planes_before_relaxing": "Cu₂Al₂O₄, Cu₂Al₂O₄ at 1.4 Å, Cu₂Al₂O₄ at 2.8 Å", "on_the_relaxed_bare_face": "each element's outermost atom lies at a depth of 0.0 Å for O, 0.1 Å for Cu and 0.2 Å for Al", "note": "The lattice lengths are the unstrained crystal's, and the bare levels the strained film's.", "hse06_gap_eV": 3.5, "r2scan_rvv10_gap_without_spin_orbit_coupling_eV": 2.26, "spin_orbit_coupling_included": true, "bare_ionisation_energy_eV": 5.54, "bare_electron_affinity_eV": 2.04}, "fit": "1 cell of CuAlO₂(11-20) on 2 of SnO₂(101), with [1-100] along [010], in 54.5 Å² and 188 atoms; the film is strained by +1.5% and −3.2% in the plane and +0.6% along its normal", "values": {"valence_offset_eV": 2.09, "conduction_offset_eV": 2.74, "work_of_separation_J_per_m2": 1.88, "shortest_distance_across_A": 1.76, "interface_dipole_eV": -1.07, "alignment": "staggered (type II), with the lower conduction edge in SnO₂ and the higher valence edge in CuAlO₂"}, "standard_errors": {"valence_offset_eV": 0.2, "conduction_offset_eV": 0.2, "interface_dipole_eV": 0.2}, "definitions": {"valence_offset_eV": "The film's valence edge less the substrate's.", "conduction_offset_eV": "The film's conduction edge less the substrate's.", "work_of_separation_J_per_m2": "The energy to part the interface into two relaxed slabs, with the film still strained.", "shortest_distance_across_A": "The shortest distance between an atom of the substrate and one of the film.", "interface_dipole_eV": "How far joining raises the film's levels against the substrate's, from where a common vacuum level puts them.", "standard_errors": "Rough allowances for tied endings, a field in a slab, charge in r²SCAN's bands or a semimetal's gap on the k-mesh. They aren't statistical, and leave out the method's own error."}, "search": ["the learned potential PET-MAD, with D3's dispersion, relaxed 32 placings, and has a work of separation of 2.00 J/m² for this one", "SnO₂ ends, before relaxing and in one cell of its face, in O₂, Sn₂ at 0.8 Å, O₂ at 1.6 Å, O₂ at 2.7 Å", "CuAlO₂ ends, before relaxing and in one cell of its face, in Cu₂Al₂O₄, Cu₂Al₂O₄ at 1.4 Å, Cu₂Al₂O₄ at 2.8 Å"], "other_endings": [], "bonding": "shortest distance across 1.76 Å (Al–O, the film's atom first); contacts within 1.17 times their covalent radii and 0.7 Å of both atoms' shortest: Al–O 3.7 per nm² at 1.76–1.79 Å, Cu–O 1.8 per nm² at 2.05 Å, O–Sn 1.8 per nm² at 2.27 Å, Cu–Sn 1.8 per nm² at 2.76 Å", "structure": {"cell_A": [[4.752, 0.0, 0.0], [0.0, 11.463, 0.0], [0.0, 0.0, 50.4]], "symbols": "O O Sn Sn O O O O Sn Sn O O O O Sn Sn O O O O Sn Sn O O O O Sn Sn O O O O Sn Sn O O O O Sn Sn O O O O Sn Sn O O O O Sn Sn O O O O Sn Sn O O O O Sn Sn O O O O Sn Sn O O O O Sn Sn O O O O Sn Sn O O Cu Cu Al Al O O O O Cu Cu Al Al O O O O Cu Cu Al Al O O O O Cu Cu Al Al O O O O Cu Cu Al Al O O O O Cu Cu Al Al O O O O Cu Cu Al Al O O O O Cu Cu Al Al O O O O Cu Cu Al Al O O O O Cu Cu Al Al O O O O Cu Cu Al Al O O O O Cu Cu Al Al O O O O Cu Cu Al Al O O O O", "substrate_atoms": 84, "positions_from_the_learned_potential_A": [[1.49, 3.85, 7.06], [0.88, 0.99, 7.06], [0.18, 5.09, 7.94], [2.19, 2.23, 7.93], [3.29, 0.51, 8.63], [3.84, 3.38, 8.64], [1.46, 2.03, 9.82], [0.92, 4.89, 9.82], [4.72, 3.22, 10.54], [2.41, 0.36, 10.54], [3.3, 4.43, 11.36], [3.82, 1.57, 11.36], [1.45, 0.23, 12.39], [0.92, 3.1, 12.39], [0.0, 1.44, 13.2], [2.38, 4.3, 13.2], [3.3, 2.64, 14.01], [3.83, 5.51, 14.01], [1.45, 4.17, 15.05], [0.92, 1.31, 15.05], [0.0, 5.38, 15.86], [2.38, 2.51, 15.86], [3.3, 0.85, 16.67], [3.83, 3.71, 16.67], [1.45, 2.38, 17.7], [0.92, 5.25, 17.7], [0.0, 3.58, 18.52], [2.38, 0.72, 18.52], [3.3, 4.79, 19.33], [3.83, 1.92, 19.33], [1.48, 0.6, 20.4], [0.89, 3.46, 20.4], [4.74, 1.77, 21.16], [2.37, 4.62, 21.14], [3.28, 2.97, 21.99], [3.85, 0.12, 21.99], [1.57, 4.54, 23.12], [0.91, 1.67, 23.07], [4.73, 11.46, 23.83], [2.43, 2.77, 23.86], [3.31, 1.2, 24.76], [4.01, 3.96, 24.5], [1.49, 9.58, 7.06], [0.88, 6.72, 7.06], [0.18, 10.82, 7.94], [2.19, 7.96, 7.93], [3.29, 6.24, 8.63], [3.84, 9.11, 8.64], [1.46, 7.76, 9.82], [0.92, 10.62, 9.82], [4.72, 8.95, 10.54], [2.41, 6.09, 10.54], [3.3, 10.16, 11.36], [3.82, 7.3, 11.36], [1.45, 5.96, 12.39], [0.92, 8.83, 12.39], [0.0, 7.17, 13.2], [2.38, 10.03, 13.2], [3.3, 8.37, 14.01], [3.83, 11.24, 14.01], [1.45, 9.9, 15.05], [0.92, 7.04, 15.05], [0.0, 11.11, 15.86], [2.38, 8.24, 15.86], [3.3, 6.58, 16.67], [3.83, 9.45, 16.67], [1.45, 8.11, 17.7], [0.92, 10.98, 17.7], [0.0, 9.32, 18.52], [2.38, 6.45, 18.52], [3.3, 10.52, 19.33], [3.83, 7.65, 19.33], [1.48, 6.31, 20.38], [0.92, 9.21, 20.38], [0.03, 7.54, 21.14], [2.39, 10.38, 21.19], [3.3, 8.7, 21.96], [3.87, 5.83, 21.85], [1.5, 10.25, 23.11], [0.96, 7.36, 23.05], [4.69, 5.64, 23.64], [2.46, 8.51, 23.83], [3.45, 6.88, 24.55], [3.9, 9.77, 24.51], [2.66, 6.63, 43.25], [0.72, 0.9, 43.25], [4.06, 9.5, 43.09], [4.06, 3.77, 43.09], [2.64, 8.5, 43.33], [0.74, 10.49, 43.33], [0.74, 2.77, 43.33], [2.64, 4.75, 43.34], [0.14, 6.63, 41.8], [3.23, 0.9, 41.8], [1.69, 9.5, 41.98], [1.69, 3.77, 41.98], [0.15, 8.49, 41.85], [3.22, 10.51, 41.85], [3.22, 2.76, 41.85], [0.15, 4.77, 41.85], [2.5, 6.63, 40.44], [0.88, 0.9, 40.44], [4.06, 9.5, 40.39], [4.06, 3.77, 40.39], [2.49, 8.52, 40.45], [0.89, 10.48, 40.45], [0.88, 2.79, 40.45], [2.49, 4.75, 40.45], [0.11, 6.63, 39.01], [3.27, 0.9, 39.0], [1.69, 9.5, 39.03], [1.69, 3.77, 39.03], [0.1, 8.51, 39.0], [3.27, 10.49, 39.0], [3.27, 2.78, 39.0], [0.1, 4.75, 39.0], [2.48, 6.63, 37.58], [0.9, 0.9, 37.58], [4.06, 9.5, 37.58], [4.06, 3.77, 37.58], [2.47, 8.51, 37.58], [0.9, 10.49, 37.58], [0.9, 2.78, 37.58], [2.48, 4.76, 37.58], [0.1, 6.63, 36.16], [3.27, 0.9, 36.16], [1.69, 9.5, 36.16], [1.69, 3.77, 36.16], [0.1, 8.51, 36.16], [3.28, 10.49, 36.16], [3.27, 2.78, 36.16], [0.1, 4.76, 36.16], [2.48, 6.63, 34.73], [0.9, 0.9, 34.73], [4.06, 9.5, 34.73], [4.06, 3.77, 34.73], [2.47, 8.51, 34.73], [0.9, 10.49, 34.73], [0.9, 2.78, 34.74], [2.48, 4.76, 34.73], [0.1, 6.63, 33.31], [3.27, 0.9, 33.31], [1.69, 9.5, 33.31], [1.69, 3.77, 33.31], [0.1, 8.51, 33.31], [3.28, 10.49, 33.31], [3.27, 2.78, 33.31], [0.1, 4.76, 33.31], [2.48, 6.63, 31.89], [0.9, 0.9, 31.89], [4.06, 9.5, 31.88], [4.06, 3.77, 31.88], [2.47, 8.51, 31.88], [0.9, 10.49, 31.88], [0.9, 2.78, 31.89], [2.48, 4.76, 31.88], [0.1, 6.64, 30.45], [3.27, 0.91, 30.45], [1.67, 9.5, 30.43], [1.71, 3.77, 30.45], [0.08, 8.52, 30.44], [3.25, 10.49, 30.47], [3.3, 2.78, 30.47], [0.12, 4.76, 30.48], [2.49, 6.65, 29.0], [0.89, 0.93, 29.03], [4.01, 9.52, 29.03], [4.1, 3.8, 29.05], [2.43, 8.54, 29.0], [0.85, 10.5, 29.04], [0.94, 2.8, 29.03], [2.53, 4.77, 29.1], [0.15, 6.68, 27.63], [3.27, 0.95, 27.61], [1.6, 9.6, 27.51], [1.77, 3.83, 27.57], [0.04, 8.57, 27.54], [3.18, 10.54, 27.62], [3.35, 2.81, 27.61], [0.19, 4.81, 27.65], [2.55, 6.72, 26.4], [0.87, 1.05, 26.33], [3.98, 9.62, 26.26], [4.14, 3.85, 26.28], [2.38, 8.6, 26.13], [0.73, 10.69, 26.25], [1.0, 2.88, 26.13], [2.63, 4.9, 26.42]], "relaxed_positions_A": [[1.49, 3.85, 7.06], [0.88, 0.99, 7.06], [0.18, 5.09, 7.94], [2.19, 2.23, 7.93], [3.29, 0.51, 8.63], [3.84, 3.38, 8.64], [1.46, 2.03, 9.82], [0.92, 4.89, 9.82], [4.72, 3.22, 10.54], [2.41, 0.36, 10.54], [3.3, 4.43, 11.36], [3.82, 1.57, 11.36], [1.45, 0.23, 12.39], [0.92, 3.1, 12.39], [0.0, 1.44, 13.2], [2.38, 4.3, 13.2], [3.3, 2.64, 14.01], [3.83, 5.51, 14.01], [1.45, 4.17, 15.05], [0.92, 1.31, 15.05], [0.0, 5.38, 15.86], [2.38, 2.51, 15.86], [3.3, 0.85, 16.67], [3.83, 3.71, 16.67], [1.45, 2.38, 17.7], [0.92, 5.25, 17.7], [0.0, 3.58, 18.52], [2.38, 0.72, 18.52], [3.3, 4.79, 19.33], [3.83, 1.92, 19.33], [1.47, 0.6, 20.38], [0.89, 3.46, 20.38], [4.73, 1.79, 21.17], [2.38, 4.62, 21.16], [3.26, 2.97, 21.99], [3.86, 0.12, 21.99], [1.57, 4.57, 23.11], [0.91, 1.69, 23.04], [4.72, 11.51, 23.86], [2.38, 2.8, 23.89], [3.26, 1.21, 24.73], [4.02, 3.95, 24.48], [1.49, 9.58, 7.06], [0.88, 6.72, 7.06], [0.18, 10.82, 7.94], [2.19, 7.96, 7.93], [3.29, 6.24, 8.63], [3.84, 9.11, 8.64], [1.46, 7.76, 9.82], [0.92, 10.62, 9.82], [4.72, 8.95, 10.54], [2.41, 6.09, 10.54], [3.3, 10.16, 11.36], [3.82, 7.3, 11.36], [1.45, 5.96, 12.39], [0.92, 8.83, 12.39], [0.0, 7.17, 13.2], [2.38, 10.03, 13.2], [3.3, 8.37, 14.01], [3.83, 11.24, 14.01], [1.45, 9.9, 15.05], [0.92, 7.04, 15.05], [0.0, 11.11, 15.86], [2.38, 8.24, 15.86], [3.3, 6.58, 16.67], [3.83, 9.45, 16.67], [1.45, 8.11, 17.7], [0.92, 10.98, 17.7], [0.0, 9.32, 18.52], [2.38, 6.45, 18.52], [3.3, 10.52, 19.33], [3.83, 7.65, 19.33], [1.47, 6.32, 20.37], [0.93, 9.21, 20.37], [0.03, 7.56, 21.15], [2.38, 10.4, 21.2], [3.29, 8.71, 21.96], [3.88, 5.83, 21.85], [1.49, 10.27, 23.1], [0.96, 7.39, 23.03], [4.71, 5.67, 23.66], [2.44, 8.54, 23.84], [3.44, 6.9, 24.54], [3.89, 9.8, 24.51], [2.67, 6.6, 43.24], [0.73, 0.87, 43.23], [4.07, 9.47, 43.08], [4.08, 3.74, 43.08], [2.65, 8.48, 43.32], [0.75, 10.46, 43.32], [0.75, 2.75, 43.32], [2.65, 4.73, 43.32], [0.15, 6.61, 41.79], [3.24, 0.88, 41.78], [1.7, 9.47, 41.96], [1.7, 3.74, 41.97], [0.16, 8.47, 41.83], [3.24, 10.48, 41.83], [3.23, 2.74, 41.83], [0.17, 4.75, 41.83], [2.51, 6.61, 40.43], [0.89, 0.88, 40.43], [4.08, 9.48, 40.38], [4.07, 3.74, 40.38], [2.5, 8.49, 40.44], [0.9, 10.45, 40.44], [0.9, 2.76, 40.44], [2.5, 4.72, 40.44], [0.12, 6.61, 38.99], [3.28, 0.88, 38.99], [1.7, 9.48, 39.01], [1.7, 3.74, 39.01], [0.12, 8.49, 38.99], [3.28, 10.46, 38.98], [3.28, 2.76, 38.99], [0.12, 4.73, 38.99], [2.49, 6.61, 37.57], [0.91, 0.88, 37.57], [4.08, 9.47, 37.57], [4.07, 3.74, 37.57], [2.49, 8.49, 37.57], [0.91, 10.46, 37.57], [0.91, 2.75, 37.57], [2.49, 4.73, 37.57], [0.11, 6.61, 36.14], [3.28, 0.88, 36.14], [1.7, 9.47, 36.14], [1.7, 3.74, 36.14], [0.11, 8.49, 36.14], [3.29, 10.46, 36.14], [3.29, 2.75, 36.14], [0.11, 4.73, 36.14], [2.49, 6.61, 34.72], [0.91, 0.88, 34.72], [4.08, 9.47, 34.72], [4.07, 3.74, 34.72], [2.49, 8.49, 34.72], [0.91, 10.46, 34.72], [0.91, 2.75, 34.72], [2.49, 4.73, 34.72], [0.11, 6.61, 33.29], [3.28, 0.88, 33.29], [1.7, 9.47, 33.29], [1.7, 3.74, 33.29], [0.11, 8.49, 33.29], [3.29, 10.46, 33.29], [3.29, 2.75, 33.3], [0.11, 4.73, 33.29], [2.49, 6.61, 31.87], [0.91, 0.88, 31.87], [4.08, 9.47, 31.87], [4.07, 3.74, 31.87], [2.49, 8.49, 31.87], [0.91, 10.46, 31.87], [0.91, 2.75, 31.87], [2.49, 4.73, 31.87], [0.12, 6.62, 30.44], [3.28, 0.88, 30.45], [1.68, 9.48, 30.43], [1.72, 3.75, 30.44], [0.09, 8.49, 30.43], [3.26, 10.47, 30.45], [3.31, 2.76, 30.44], [0.14, 4.74, 30.46], [2.5, 6.63, 29.01], [0.9, 0.91, 29.03], [4.02, 9.5, 29.03], [4.12, 3.77, 29.04], [2.44, 8.52, 28.98], [0.86, 10.48, 29.03], [0.96, 2.78, 28.99], [2.54, 4.74, 29.08], [0.16, 6.66, 27.63], [3.28, 0.93, 27.64], [1.61, 9.58, 27.53], [1.79, 3.82, 27.56], [0.05, 8.55, 27.53], [3.19, 10.53, 27.61], [3.37, 2.79, 27.57], [0.21, 4.78, 27.62], [2.51, 6.7, 26.35], [0.93, 1.01, 26.26], [3.99, 9.61, 26.26], [4.16, 3.84, 26.26], [2.38, 8.59, 26.11], [0.75, 10.66, 26.26], [1.04, 2.86, 26.05], [2.64, 4.88, 26.4]], "largest_force_eV_per_A": 0.025}, "notes_on_the_results": {"warnings": ["The slab of SnO₂ carries a field, by which its levels are put 0.24 eV lower at the interface than in its middle. The values are less sure for that.", "In r²SCAN's narrower gaps the two crystals' bands overlap, so charge that passes between them may make the offsets too small."]}, "run_times": ["structure search with the learned potential PET-MAD and D3 (188 atoms): 538 s on 16 vCPUs (AMD EPYC).", "r²SCAN+rVV10 potentials and edges of a bulk crystal in our DFT code, 2 runs (6 to 8 atoms): 6 s each on 16 vCPUs (Intel Xeon).", "HSE06 band edges of a bulk crystal in our DFT code, 2 runs (6 to 8 atoms): 5 to 10 s each on 16 vCPUs (AMD EPYC, Intel Xeon).", "r²SCAN+rVV10 relaxation of a slab in our DFT code, 3 runs (84 to 188 atoms): 54 to 394 s each on 16 vCPUs (AMD EPYC, Intel Xeon).", "r²SCAN+rVV10 single point of a slab in our DFT code, 3 runs (84 to 188 atoms): 50 to 207 s each on 16 vCPUs (AMD EPYC)."]}